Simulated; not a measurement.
{"formula": "Bi7Sb3", "space_group": "R3m", "property": "Bader charges", "method": {"name": "r²SCAN+rVV10, with Bader's analysis of the density", "program": "our DFT code", "known_error": "In our tests on over 100 crystals, our DFT code's and VASP's mean charges of an element differed by 0.01 e in the median, and by about 0.3 e at most, in perchlorates, where our DFT code's match a calculation with all the electrons."}, "notes": ["Sites are numbered by element in the order of the structure's list, and are given only where an element's atoms differ by 0.05 e or more.", "A Bader charge is not an oxidation state: in a salt it's usually smaller, and in an alloy it also counts how the atoms share the space.", "Our own script averages the atoms' charges, and gives any maximum of the density on a bond between two like atoms of a non-metal or metalloid to those atoms.", "Electrons between the atoms, as in an electride, count as an atom's unless the density has a maximum there.", "The values leave out spin–orbit coupling."], "values": {"mean_charges_e": {"Bi": 0.07, "Sb": -0.16}, "charges_of_unlike_sites_e": {"Bi1": 0.01, "Bi2": 0.07, "Bi3": 0.18, "Bi4": -0.03, "Bi5": 0.08, "Bi6": 0.05, "Bi7": 0.11}, "mean_basin_volumes_Å3": {"Bi": 34.3, "Sb": 33.9}}, "structure": {"cell": {"a": 4.466, "c": 59.379}, "sites": [["Bi", "3a", 0, 0, 0], ["Bi", "3a", 0, 0, 0.0924], ["Bi", "3a", 0, 0, 0.1994], ["Bi", "3a", 0, 0, 0.292], ["Bi", "3a", 0, 0, 0.5978], ["Bi", "3a", 0, 0, 0.6943], ["Bi", "3a", 0, 0, 0.8009], ["Sb", "3a", 0, 0, 0.3998], ["Sb", "3a", 0, 0, 0.4935], ["Sb", "3a", 0, 0, 0.892]], "relaxed_in": "r²SCAN+rVV10", "starting_structure": "a guess, made by putting other elements into another crystal's structure, and relaxing or resizing it with learned potentials"}, "ground_state": {"method": "r²SCAN+rVV10", "program": "our DFT code", "energy_above_hull_meV_per_atom": 12, "magnetic_order": "none"}, "run_times": {"this_property": ["Our DFT code, r²SCAN+rVV10 single point with Bader charges (10 atoms, 242 k-points): 72 s on 4 vCPUs (AMD EPYC)."]}}